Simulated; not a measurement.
{"property": "local vibrational modes of a defect", "host": "monoclinic HfO₂", "formula": "HfO2", "defect": "an interstitial B", "symbol": "B_i", "charge": "-1", "space_group_of_the_host": "P2_1/c", "series": ["Local modes of an interstitial atom in monoclinic HfO₂", "Local modes of B_i in monoclinic HfO₂, by charge", "Local modes of B_i(-1) across hosts"], "method": "Every value is calculated by DFT, and not measured, in the plane-wave PAW program VASP 6.6.1, and is in the meta-GGA r²SCAN unless it's under another method's name. The cell has 96 sites, on the lattice of r²SCAN in our DFT code, with one mean-value k-point, a cutoff of 500 eV and the PAW files B_GW, Hf_sv_GW and O_GW_new. Its charge has a uniform background, and its forces no correction for that. Each run began with a rough one in PBEsol, from neutral atoms, whose mismatch in charge can set off a BRMIX warning there. The form and spin that it starts from were the lowest at this charge in HSE06, in a search of many sites, shapes and spins in our DFT code, in which this charge is stable for some Fermi levels. That leaves out states whose carrier spreads into the host's bands. Such a search misses a lower form in about 4% of cases. r²SCAN relaxed that start, and moved the light atom (B#1) by ±0.02 Å along three axes. The other force constants began as the perfect supercell's in r²SCAN, with guessed springs for new bonds. Those that a local mode needs were then calculated, by further moves along it, until at least 95% of it lay along calculated moves. That analysis is by our own code. To compare methods, the screened hybrid HSE06 and the GGAs PBEsol and RPBE were each set to relax the defect in that cell, and to move it there along the highest of those modes, up to three (only the highest of a degenerate set), allowing for a small change in their shape. All keep that one lattice. Each method's own would change its values. There is no dispersion term, spin–orbit coupling, temperature or zero-point expansion of the lattice.", "lab_check": "For modes of heavier atoms, r²SCAN passed a check against 45 measured lines in semiconductors, with none in an oxide. It found no mode for one. Its harmonic values of the rest were 2.0% off on average and 9% at worst, and its changes between defects in one host were 8% off, with the right sign in 269 of the 270 that were over 3%. HSE06 was about 2% off, and PBEsol and RPBE 3 to 4% too low. Over both H and heavier atoms, 45 isotope shifts were 4.6% off. Most of the measured lines were read in abstracts, reviews and tables, and no mode in a gap of the host's bands was among them.", "known_error": "In 95 defects in oxides, nitrides and other crystals with wide gaps, a cell of about twice this size changed local modes by 0.5% on average and 2.6% at most, but for one that relaxed otherwise. A 2×2×2 k-mesh changed those of about 120 defects by 0.2% on average and 3% at most. Harder PAW files at 950 eV changed 115 defects' modes by 0.5% on average and 7% at most. Moving every atom changed three defects' by at most 0.2%. A mode near a band's edge can count as local in one cell and not in another, and one can be missed if it's weakly localised, above all in a gap, or if it lies mostly on a displaced neighbour. Under 1,000 cm⁻¹ HSE06's values, which come from its forces, are now and then rough. ", "definitions": "A local mode here lies outside the perfect crystal's phonon bands (over 1% above their top, or in a gap and 2.5% clear of them), and has at least 30% of its kinetic energy on the light atoms and their neighbours. The defect's other atoms may have modes of their own, which are given apart, and only where they were calculated and lie over 2% above the bands. The point group is that of the atoms within about 3 Å of the defect, to 0.05 Å. Modes that it makes degenerate are given as one, at their mean, since the cell's shape and its k-points can split them, and can lower the point group too. Wavenumbers are harmonic unless they're called anharmonic, and are for each element's commonest isotope. Whether a mode shows in infrared absorption or Raman scattering isn't calculated. A light atom's force constants and own wavenumbers are with every other atom held, along its three principal axes, and aren't lines of a spectrum. Its quartiles are those of the wavenumbers among which its kinetic energy along that axis is shared once all atoms move. Inside the host's bands these are rough, since they rest mostly on the perfect crystal's force constants, and are no sharp lines. A small v is a vacancy.", "notes": ["In the search this charge was stable over less than 0.15 eV of Fermi levels in HSE06, so it may not occur in equilibrium."], "structure_in_r²SCAN": {"shape": "One B lies between the sites, with 1 O at 1.40 Å and 3 Hf at 2.30 to 2.42 Å.", "point_group": "C1", "atoms_Å": {"B#1": "0.000 0.000 0.000", "O#2": "-0.465 -0.719 1.113", "Hf#3": "-2.098 0.587 0.748", "Hf#4": "0.969 -2.103 0.266", "Hf#5": "1.190 0.134 -2.100"}, "largest_force_left_eV/Å": 0.01}, "electrons_in_r²SCAN": {"net_spin_μB": 0, "least_gap_within_one_spin_at_the_k_point_eV": 1.87, "energies_of_other_net_spins_above_it_unrelaxed_eV": {"2 μB": 1.39}}, "top_of_the_host's_phonon_bands_in_r²SCAN": "820 cm⁻¹, from the force constants of a perfect cell of 144 sites. Those lack the long-range field of the longest longitudinal optical waves, which may lie higher, or in a gap. Without that field a gap among the optical bands can also close, and a mode in it then isn't listed.", "local_modes": [{"r²SCAN_wavenumber_cm⁻¹": 1082, "degeneracy": 1, "lies": "32% above the host's phonon bands", "motion": "It mainly stretches O#2–B#1.", "shares_of_its_kinetic_energy": {"B#1": 0.63, "O#2": 0.36}, "moves_for_a_longest_of_1": {"B#1": "0.41 0.49 -0.76", "O#2": "-0.24 -0.31 0.50"}, "changes_of_bonds_with_those_moves": {"B#1–O#2": 1.63, "B#1–Hf#3": 0.51, "B#1–Hf#4": 0.36, "B#1–Hf#5": -0.9}, "isotopes_in_r²SCAN": [{"change": "¹⁰B in place of ¹¹B at B#1", "wavenumber_cm⁻¹": 1115, "shift_cm⁻¹": 33.4}, {"change": "¹⁸O in place of ¹⁶O at O#2", "wavenumber_cm⁻¹": 1060, "shift_cm⁻¹": -21.9}], "by_method_cm⁻¹": {"r²SCAN": 1082, "HSE06": 1103, "PBEsol": 1076, "RPBE": 1058}, "methods'_range_as_%_of_their_mean": 4.2}], "light_atoms_in_r²SCAN": [{"atom": "B#1", "neighbours_Å": {"O#2": 1.404, "Hf#3": 2.303, "Hf#4": 2.33, "Hf#5": 2.417}, "principal_axes": [{"axis": "0.46 0.48 -0.75", "force_constant_eV/Å²": 31.9, "own_wavenumber_cm⁻¹": 887, "quartiles_cm⁻¹": [360, 1080, 1080]}, {"axis": "0.63 -0.77 -0.11", "force_constant_eV/Å²": 16.2, "own_wavenumber_cm⁻¹": 632, "quartiles_cm⁻¹": [630, 650, 660]}, {"axis": "0.63 0.42 0.66", "force_constant_eV/Å²": 6.18, "own_wavenumber_cm⁻¹": 391, "quartiles_cm⁻¹": [260, 360, 470]}]}], "bonds_by_method_Å": {"B#1–O#2": {"r²SCAN": 1.404, "HSE06": 1.401, "PBEsol": 1.409, "RPBE": 1.416}}, "host_crystal": {"primitive_cell_Å": ["5.1136 0.0000 -0.0068", "0.0000 5.1816 0.0000", "-0.8647 0.0000 5.2237"], "supercell_matrices": {"96 sites": [[0, 0, -2], [2, 0, 1], [-1, -2, 0]]}}, "run_times": ["r²SCAN relaxation, force constants and local modes, in VASP, in the small cell (97 atoms): 2,064 s on 16 vCPUs (Intel Xeon).", "HSE06 relaxation and displacements, in VASP, in the small cell (97 atoms): 2,716 s on 32 vCPUs (AMD EPYC).", "PBEsol relaxation and displacements, in VASP, in the small cell (97 atoms): 788 s on 16 vCPUs (AMD EPYC).", "RPBE relaxation and displacements, in VASP, in the small cell (97 atoms): 1,021 s on 16 vCPUs (AMD EPYC).", "r²SCAN single point at another spin, in VASP, in the small cell (97 atoms): 227 s on 32 vCPUs (AMD EPYC)."]}